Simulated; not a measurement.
{"film": "amorphous Ga–Zn oxide (Ga:Zn = 1:1)", "defect": "one Cl in place of an O", "method": "Plane-wave PAW DFT in our DFT code, at the one k-point (¼, ¼, ¼) and at the film's own fixed lattice. r²SCAN found the structures, with the middle of a smooth cutoff at 330 eV in the searches and then at 540 eV. HSE06, DD-PBE0 and HISS are single points at those structures, at 510 eV. DD-PBE0 has 1/ε∞ = 0.306 of exact exchange, by the film's calculated ε∞, and HISS is a double range-separated hybrid. An even number of electrons was relaxed without spin, and then tested for a lower magnetic state in r²SCAN, but not in the hybrids. \"HSE06, relaxed\" is no single point, but has each structure converged again in HSE06. At each charge DFT relaxed starting structures about the site. Where a first round of those gave a form of the wanted sort, with an even number of electrons, a learned potential proposed more. The lowest form of that sort was taken, which needn't be the lowest in the cell. Where hops were searched, it then settled, step by step, into any lower minimum that it reaches with its charge kept, either over less than 0.2 eV or, if that minimum is no hop away, by a way no higher than its lowest hop. The film wasn't annealed about it. At +1 it's the ion Cl⁻ at the chosen O's site, or within 2.5 Å of it. At −1, r²SCAN searched for a form that traps two further electrons on metals, of which one lies within 4.2 Å of that site or of the ion. Where there is none, or the level (+1/−1) lies over the conduction edge, it's a shallow donor as far as this search shows, and any such trap is at most metastable. Its starts had the ion at or beside its site, so that form and level are for an ion that has had no time to diffuse away. Parting into a neutral vacancy and a distant ion is often lower, and is estimated apart, where both were calculated. That adds the vacancy's formation energy to that of the added ion that is its cell's lowest in r²SCAN, with no interaction or barrier. Charge 0 wasn't searched, since all three traps of one electron that we tested gave it to the band in a larger cell. A hop moves the defect by over 1.5 Å, or changes which anions are bonded to each other. It keeps its charge all the way, and in r²SCAN has a barrier back of at least 0.15 eV. Ways on which the charge leaves for a band weren't aimed at, and don't count. A move of under 2.5 Å counts only if the ion both loses a metal and gains one. Changing places with an O was hardly searched. A hop may only cross the void that it's in, and leaving that can take several times as much, so the lowest doesn't show how mobile it is. Its hops were aimed at places between the film's atoms. Most leave its own site vacant, though an O may move in. Those by way of a second vacancy, which may be far lower, weren't searched. A hop's barrier is r²SCAN's highest saddle over the start, with no zero-point energy or correction for images. Where it has several, those within 0.1 eV of that one were tested too, and some lower ones, as where its prefactor is large. Its rate adds the waiting time over any of them that lengthens the wait by a quarter or more in some method. An untested one may still be the slowest. A rate is along that one way, and counts no time in any minimum but the start. A hop's end may fall further. A single hop may be undone, so these aren't the activation energies of diffusion. Rates are from harmonic transition-state theory with quantum modes and no thermal expansion, times Skodje and Truhlar's tunnelling factor for a parabolic barrier. A prefactor is one saddle's rate divided by exp(−barrier/kT), so it includes the zero-point energy, which the barrier leaves out. Every method's rate has r²SCAN's prefactor, in which any other mode within 15 cm⁻¹ of zero counts as 15. A hop is a site's lowest of its sort in r²SCAN, even where the defect would sooner ionise. A site has no value where none of that sort was converged, and may have none where its search suggests a lower one, so those that have one needn't be typical. Nor has it one in a method in which the hop is shallow, with a filled level at its start or a counted saddle over the conduction edge or within 0.3 eV of it. Of a site's hops that end with the same sort of bonds among anions, only the lowest counts, and none does where a lower way was left unjoined. Two sites that lead to one form and hop count once. Each quantity is over the sites that have it in all the methods shown, if there are at least four, and a method that lacks over a fifth of its sites isn't shown. Any groups are by the metals about the defect's anion at the start.", "film's_making": "The film is modelled by 8 cubic, periodic and stoichiometric cells of 162 atoms, with no surface and no hydrogen of their own. A learned potential cooled each from a melt, at 10 K/ps from 1,900 to 700 K, at no pressure. r²SCAN relaxed the cells to zero pressure, though a cube keeps a shear stress of about 1 GPa, and aged them: it put a vacancy (neutral, and +2) or a proton at each O, or a hydride beside each metal atom, relaxed, undid that and relaxed again, and kept any form that was over 0.04 eV lower with no O–O or metal–metal bond. A wider search can still find lower ones. A sputtered or ALD film isn't made so, and its structure may differ.", "known_errors": {"hops": "At 14 sites of seven such defects in two compositions, r²SCAN's search was repeated with about twice the starts and paths. Two, of F and Cl in an O's place, found lower starts and hadn't ended. Of the others' 14 lowest barriers, eight stayed within 0.05 eV, and six fell, by 3 to 23%, so a lower hop is often missed. Converged again in cells four times as large, in r²SCAN at the lower cutoff, 13 barriers moved by 0.06 eV (root mean square; 4% of their mean), and one of them by about 20%. Another, which moves 26 atoms, didn't converge there. At the same structures, 94 r²SCAN barriers, none of them O₂'s, differed in VASP by 0.05 eV (root mean square; 4% of their mean), and the oxide ion's by 9%. Against the RPA at the same structures, 131 barriers of F, Cl, N₂ and the oxide ion differed by 8% in r²SCAN, 4% in HSE06, 5% in DD-PBE0 and 14% in HISS (root mean squares, over their mean of 1.3 eV). These defects' prefactors weren't tested, and nor was the harmonic approximation."}, "lab_check": {"hops": "We know of no measured barrier or rate that is surely this defect's, so these values are unchecked."}, "density_g/cm³": 5.17, "sites": "8 in 8 cells, each an O that was chosen at random, apart from its cell's others", "sites_at_which_a_hop_was_found,_by_charge": {"+1": 8}, "the barrier of the lowest hop found at charge +1 (Cl moves to another place), in eV": {"sites": 8, "mean": {"r²SCAN": 1.54, "HSE06": 1.58, "DD-PBE0": 1.62, "HISS": 1.72, "HSE06, relaxed": 1.58}, "standard_deviation": {"r²SCAN": 0.53, "HSE06": 0.56, "DD-PBE0": 0.56, "HISS": 0.56, "HSE06, relaxed": 0.56}, "least": {"r²SCAN": 0.6, "HSE06": 0.62, "DD-PBE0": 0.66, "HISS": 0.78, "HSE06, relaxed": 0.62}, "most": {"r²SCAN": 2.22, "HSE06": 2.28, "DD-PBE0": 2.3, "HISS": 2.45, "HSE06, relaxed": 2.27}, "HSE06's_mean_by_the_metals": {"GaZn": "1.94 at 3 sites", "GaZn2": "1.17 at 3 sites"}}, "log10 of the rate per second of the lowest hop found at charge +1 (Cl moves to another place), at 100 °C": {"sites": 8, "mean": {"r²SCAN": -7.5, "HSE06": -8.0, "DD-PBE0": -8.5, "HISS": -9.8, "HSE06, relaxed": -8.0}, "standard_deviation": {"r²SCAN": 7.3, "HSE06": 7.7, "DD-PBE0": 7.6, "HISS": 7.7, "HSE06, relaxed": 7.7}}, "log10 of the rate per second of the lowest hop found at charge +1 (Cl moves to another place), at 250 °C": {"sites": 8, "mean": {"r²SCAN": -1.6, "HSE06": -1.9, "DD-PBE0": -2.2, "HISS": -3.2, "HSE06, relaxed": -1.9}, "standard_deviation": {"r²SCAN": 5.3, "HSE06": 5.5, "DD-PBE0": 5.5, "HISS": 5.6, "HSE06, relaxed": 5.6}}, "log10 of the rate per second of the lowest hop found at charge +1 (Cl moves to another place), at 400 °C": {"sites": 8, "mean": {"r²SCAN": 1.7, "HSE06": 1.4, "DD-PBE0": 1.2, "HISS": 0.4, "HSE06, relaxed": 1.5}, "standard_deviation": {"r²SCAN": 4.1, "HSE06": 4.4, "DD-PBE0": 4.3, "HISS": 4.4, "HSE06, relaxed": 4.4}}}